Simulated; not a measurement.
{"formula": "La10NiSb5", "space_group": "Pmc2_1", "property": "magnetic ground state among collinear orders", "method": {"name": "r²SCAN+rVV10", "program": "dft", "known_error": "On metals with no moment on V to Ni or in an f shell in our tests, it told rightly whether a magnet has a net moment or is an antiferromagnet in 4 of 7, gave moments to 7 of 18 that have no magnetic order, and made weak magnets' moments several times too large. Its competing phases and elements may have used any of our builds. Put on one zero, their energies agreed within 0.13 meV per atom in nine of ten, but about one magnetic run in fifty ended in another state."}, "notes": ["The moments are spins alone, and a site's is that within a sphere whose radius is about 0.4 of its atom's shortest bond.", "A label such as La2 counts that element's sites, in the structure's order.", "The values with spin–orbit coupling rest on a further run, with no atom moved and the spins started along c. All the others leave it out.", "Moments that are too large can reverse the polarisation's sign, as they do in iron.", "In our tests, without rVV10, r²SCAN made most magnetic metals' net moments too large, a few by over half. A weak moment can be several times too large, and even a large one may not be real."], "caution": "Some of these results are doubtful; see the notes after them.", "values": {"magnetic_order": "ferromagnetic", "kind_of_order_is_decided_in_this_method": false, "net_moment_μB_per_formula_unit": 2.36, "magnetisation_T": 0.054, "site_moments_μB": {"La2": [0.12, 0.07], "La3": [0.08, 0.03], "La4": 0.05, "La5": [0.24, 0.01], "La6": [0.1, 0.07], "La7": 0.16, "La8": 0.05, "Ni": [0.19, 0.08]}, "spin_polarisation_at_fermi_level_percent": -2, "with_spin_orbit": {"sizes_of_spin_moments_μB": {"La": {"from": 0.01, "to": 0.23}, "Ni": {"from": 0.07, "to": 0.18}}, "net_spin_moment_μB_per_formula_unit": 2.28}, "without_it_on_the_same_k_points": {"sizes_of_spin_moments_μB": {"La": {"from": 0.01, "to": 0.23}, "Ni": {"from": 0.07, "to": 0.18}}, "net_spin_moment_μB_per_formula_unit": 2.26}, "list_of_orders": [{"order": "parallel spins", "energy_meV_per_magnetic_atom": 0.0}, {"order": "spins opposed in all of the La7–Ni pairs at 3.11 Å, all of the La5–La7 pairs at 6.40 Å and none of the Ni–Ni pairs at 6.96 Å (0.1 μB on Ni)", "energy_meV_per_magnetic_atom": 1.1}, {"order": "spins opposed in all of the Ni–Ni pairs at 6.96 Å (0.2 μB on only 1/4 of the La)", "energy_meV_per_magnetic_atom": 1.5}]}, "structure": {"cell": {"a": 9.575, "b": 8.357, "c": 12.644}, "sites": [["La", "2a", 0, 0.1021, 0], ["La", "2a", 0, 0.2092, 0.2985], ["La", "2a", 0, 0.3724, 0.6042], ["La", "2b", 0.5, 0.0976, 0.0157], ["La", "2b", 0.5, 0.2645, 0.2957], ["La", "2b", 0.5, 0.416, 0.5758], ["La", "4c", 0.1938, 0.4494, 0.8625], ["La", "4c", 0.2756, 0.058, 0.738], ["Ni", "2a", 0, 0.1746, 0.7853], ["Sb", "2b", 0.5, 0.3326, 0.821], ["Sb", "4c", 0.2419, 0.3257, 0.124], ["Sb", "4c", 0.2554, 0.176, 0.4734]], "relaxed_in": "r²SCAN+rVV10", "starting_structure": "a guess, made by putting other elements into another crystal's structure, and relaxing or resizing it with learned potentials"}, "ground_state": {"method": "r²SCAN+rVV10", "program": "dft", "energy_above_hull_meV_per_atom": 19}, "notes_on_the_results": {"notes": ["By their coarse meshes of k-points, the list's energies can be several meV off.", "The polarisation is averaged over about 0.1 eV, and is negative since it favours the minority spin.", "The magnetic order is undecided, since the lowest states are too close to rank with confidence. One of them has opposed spins and no net moment, and the values are for another. DFT often gives a metal weak moments that the real one lacks, so this one's may not be real.", "No state is clearly lower than this one, of those found from 57 collinear starts. The list's distances and energies, per magnetic atom, are from rougher runs with fewer k-points, on the structure relaxed from parallel spins. With the full k-points, and relaxed only where that promised a gain, the best other state lies within 0.1 meV per magnetic atom of it. Most of the moment lies outside the spheres of the atoms that count as magnetic, so these energies aren't couplings between those atoms' spins. The list leaves out further states, from +3.0 up. One rougher run, whose opposed spins are slight within the atomic spheres, ended 3.6 meV per magnetic atom above parallel spins, and isn't counted among the other states. The atoms that count as magnetic here are 3/10 of the La and half of the Ni."]}}